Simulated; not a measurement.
{"material": "P-4m2 AlInP₂(112) [zincblende (110)] on Pca2₁ Bi₂MoO₆(100)", "family": "junctions of semiconductors and insulators", "design": {"substrate": "Bi2MoO6", "film": "AlInP2", "fit": 1}, "method": "One abrupt interface between two stoichiometric slabs in vacuum, at 0 K, with the film strained to the substrate. Indices are on the axes of each space group's standard setting. Each crystal was relaxed beforehand in r²SCAN+rVV10 in VASP. The learned potential PET-MAD ranked its faces and endings, and with D3 chose the arrangement, and but for magnetic metals and some other magnets set the film's thinning and inner displacements and each slab's far face, which DFT holds as they are. r²SCAN+rVV10 in our DFT code (PAW, 480 eV, dipole correction) relaxed up to 6 Å on each side of the interface, and the same atoms of each slab alone, for up to three pairs of endings. The values are those of the pair with the highest work of separation less the cost of its two cuts, which is the potential's less what the bare slabs gain in DFT. Band edges are those of the unstrained bulk crystals in HSE06, plus any spin–orbit shift from r²SCAN in VASP, lined up by the atoms' potentials in each slab's middle, and followed to the interface along any field there.", "check_against_measurements": {"summary": "The valence offsets were compared with published measurements on 103 pairs, whatever face was measured, and the conduction offsets on 40, many of them derived from measured gaps. They were 0.91 and 0.93 eV off (root mean square). Half of the valence offsets were within 0.38 eV, but 19 missed by over 1 eV, and the worst by 3.9 eV. Sorted afterwards, those with a face that is said to be made neutral by a partly filled plane, or with a warning of a field, did no better than predicting no change, and those with a gap of over 6 eV were about 1.2 eV off. The work and the dipole are unchecked. About a fifth of the library was added after this comparison: most of its magnets, ordered alloys and semimetals, every crystal of over 24 atoms, and those with Pr, Nd or a noble gas.", "properties": {"valence offset": {"bar": "missed, with a mean error in a change of 0.92 eV, against a bar of 0.35 and 1.76 for predicting no change", "least_change_taken_as_resolved": "0.95 eV"}, "conduction offset": {"bar": "missed, with a mean error in a change of 0.70 eV, against a bar of 0.35 and 1.42 for predicting no change", "least_change_taken_as_resolved": "0.95 eV"}}}, "warnings": ["Only those faces of Bi₂MoO₆ that have small cells were tried, so it may have one of lower energy.", "AlInP₂ is a small ordered cell, which stands for a crystal whose mixed atoms are usually disordered. Its gap and band edges may differ from a random one's by a few tenths of an eV.", "Nothing tests how far the two crystals would react in time, or whether this interface could be grown. Other faces, endings or oxygen contents can give very different values."], "caution": "Some of these results are doubtful; see the notes after them.", "substrate": {"formula": "Bi2MoO6", "space_group": "Pca2_1", "lattice_lengths_A": [5.474, 16.184, 5.473], "face": "(100)", "cells_in_the_ending": 1, "outer_planes_before_relaxing": "O₃, O at 0.6 Å, Bi₂O₂ at 1.4 Å, Bi₂Mo₂ at 1.7 Å (the cut goes through a plane of O₆, and leaves it partly filled, with O₃)", "on_the_relaxed_bare_face": "each element's outermost atom lies at a depth of 0.0 Å for O, 0.9 Å for Bi and 1.2 Å for Mo", "hse06_gap_eV": 3.05, "r2scan_rvv10_gap_without_spin_orbit_coupling_eV": 2.25, "spin_orbit_coupling_included": true, "bare_ionisation_energy_eV": 7.82, "bare_electron_affinity_eV": 4.77}, "film": {"formula": "AlInP2", "space_group": "P-4m2", "lattice_lengths_A": [4.0, 4.0, 5.688], "face": "(112)", "cells_in_the_ending": 1, "outer_planes_before_relaxing": "AlInP₂, AlInP₂ at 2.1 Å", "on_the_relaxed_bare_face": "each element's outermost atom lies at a depth of 0.0 Å for P, 0.7 Å for In and 0.7 Å for Al", "note": "The lattice lengths are the unstrained crystal's, and the bare levels the strained film's.", "hse06_gap_eV": 2.19, "r2scan_rvv10_gap_without_spin_orbit_coupling_eV": 1.84, "spin_orbit_coupling_included": true, "bare_ionisation_energy_eV": 5.78, "bare_electron_affinity_eV": 3.6}, "fit": "2 cells of AlInP₂(112) on 1 of Bi₂MoO₆(100), with [1-10] along [001], in 88.6 Å² and 198 atoms; the film is strained by +0.9% and −3.2% in the plane and +1.3% along its normal", "values": {"valence_offset_eV": 2.13, "conduction_offset_eV": 1.28, "work_of_separation_J_per_m2": 1.22, "shortest_distance_across_A": 1.8, "interface_dipole_eV": 0.1, "alignment": "staggered (type II), with the lower conduction edge in Bi₂MoO₆ and the higher valence edge in AlInP₂"}, "standard_errors": {}, "definitions": {"valence_offset_eV": "The film's valence edge less the substrate's.", "conduction_offset_eV": "The film's conduction edge less the substrate's.", "work_of_separation_J_per_m2": "The energy to part the interface into two relaxed slabs, with the film still strained.", "shortest_distance_across_A": "The shortest distance between an atom of the substrate and one of the film.", "interface_dipole_eV": "How far joining raises the film's levels against the substrate's, from where a common vacuum level puts them."}, "search": ["the learned potential PET-MAD, with D3's dispersion, relaxed 96 placings of 3 pairs of endings, and has a work of separation of 1.26 J/m² for this one", "Bi₂MoO₆ ends, before relaxing and in one cell of its face, in O₃, O at 0.6 Å, Bi₂O₂ at 1.4 Å, Bi₂Mo₂ at 1.7 Å (the cut goes through a plane of O₆, and leaves it partly filled, with O₃)", "AlInP₂ ends, before relaxing and in one cell of its face, in AlInP₂, AlInP₂ at 2.1 Å", "AlInP₂'s indices are on its ordered cell's axes, and its (112) is the (110) face of its parent zincblende"], "other_endings": ["in the same DFT with Bi₂MoO₆ ending in another arrangement of the same planes, which ranks 0.08 J/m² behind: valence offset +2.36 eV, conduction offset +1.50 eV, dipole +0.39 eV and work of separation 1.15 J/m², with a bare ionisation energy of 7.75 eV for Bi₂MoO₆ and Al–O nearest across (its joined cell's furthest atom, of O, moved 1.74 Å; less sure, for a rearranged joined cell)", "in the same DFT with Bi₂MoO₆ ending in O, BiO at 0.8 Å, BiMoO at 1.2 Å, O₅ at 2.4 Å (the cut goes through a plane of O₄, and leaves it partly filled, with O), which ranks 0.56 J/m² behind: valence offset +1.22 eV, conduction offset +0.36 eV, dipole +0.18 eV and work of separation 0.57 J/m², with a bare ionisation energy of 6.83 eV for Bi₂MoO₆ and Al–O nearest across (its joined cell's furthest atom, of O, moved 0.77 Å)"], "bonding": "shortest distance across 1.80 Å (Al–O, the film's atom first); contacts within 1.17 times their covalent radii and 0.7 Å of both atoms' shortest: Al–O 2.3 per nm² at 1.80–1.81 Å, In–O 2.3 per nm² at 2.17–2.32 Å, P–Bi 2.3 per nm² at 2.79–2.85 Å", "structure": {"cell_A": [[5.473, 0.0, 0.0], [0.0, 16.184, 0.0], [0.0, 0.0, 50.4]], "symbols": "O O O O O O Bi Bi Mo Mo Bi Bi O O O O O O O O O O O O Bi Bi Mo Mo Bi Bi O O O O O O O O O O O O Bi Bi Mo Mo Bi Bi O O O O O O O O O O O O Bi Bi Mo Mo Bi Bi O O O O O O O O O O O O Bi Bi Mo Mo Bi Bi O O O O O O O O O O O O Bi Bi Mo Mo Bi Bi O O O O O O O O O O O O Bi Bi Mo Mo Bi Bi O O O O O O P In Al P P In Al P P In Al P P In Al P P In Al P P In Al P P In Al P P In Al P P In Al P P In Al P P In Al P P In Al P P In Al P P In Al P P In Al P P In Al P P In Al P P In Al P", "substrate_atoms": 126, "positions_from_the_learned_potential_A": [[1.39, 3.94, 6.58], [0.9, 16.09, 6.7], [3.59, 8.0, 6.67], [3.85, 11.9, 7.05], [0.73, 13.33, 7.0], [3.81, 5.18, 7.28], [2.24, 14.82, 7.56], [5.08, 6.89, 7.49], [2.51, 4.05, 7.86], [5.3, 12.09, 7.95], [2.87, 9.38, 8.16], [0.13, 1.26, 8.15], [0.44, 10.42, 8.13], [2.94, 2.34, 8.2], [1.53, 4.75, 9.18], [1.91, 12.65, 9.2], [1.55, 16.08, 9.27], [4.35, 7.99, 9.24], [1.62, 8.06, 9.36], [4.31, 16.15, 9.32], [4.7, 12.69, 9.53], [4.22, 4.33, 9.74], [0.61, 2.37, 10.24], [3.39, 10.49, 10.24], [2.8, 1.18, 10.58], [0.12, 9.24, 10.62], [2.81, 12.21, 10.65], [0.11, 4.09, 10.78], [2.71, 6.74, 10.82], [5.45, 14.88, 10.85], [0.56, 5.87, 11.2], [3.24, 13.93, 11.19], [1.5, 11.82, 11.77], [2.05, 3.77, 11.86], [1.56, 0.03, 12.02], [4.35, 8.11, 12.02], [1.61, 8.12, 12.13], [4.28, 0.02, 12.14], [4.77, 3.78, 12.33], [4.2, 11.85, 12.43], [0.51, 13.89, 13.09], [3.34, 5.83, 13.16], [2.75, 14.92, 13.35], [0.08, 6.83, 13.37], [2.84, 4.06, 13.41], [0.1, 12.13, 13.51], [2.81, 9.36, 13.56], [0.02, 1.27, 13.57], [0.6, 10.36, 13.76], [3.25, 2.29, 13.83], [1.47, 4.33, 14.49], [2.03, 12.4, 14.59], [1.55, 16.16, 14.78], [4.35, 8.06, 14.79], [1.61, 8.06, 14.87], [4.28, 16.16, 14.88], [4.77, 12.4, 15.07], [4.2, 4.33, 15.17], [0.51, 2.29, 15.83], [3.34, 10.36, 15.9], [2.75, 1.27, 16.08], [0.08, 9.36, 16.1], [2.84, 12.13, 16.15], [0.1, 4.06, 16.25], [2.81, 6.83, 16.29], [0.02, 14.92, 16.31], [0.6, 5.83, 16.5], [3.25, 13.89, 16.57], [1.47, 11.85, 17.23], [2.03, 3.78, 17.33], [1.55, 0.02, 17.52], [4.35, 8.12, 17.53], [1.61, 8.12, 17.61], [4.28, 0.02, 17.62], [4.77, 3.78, 17.81], [4.2, 11.85, 17.9], [0.51, 13.89, 18.56], [3.34, 5.83, 18.63], [2.75, 14.92, 18.82], [0.08, 6.83, 18.84], [2.84, 4.06, 18.89], [0.1, 12.13, 18.98], [2.81, 9.36, 19.03], [0.02, 1.27, 19.05], [0.6, 10.36, 19.24], [3.25, 2.29, 19.31], [1.47, 4.33, 19.97], [2.03, 12.4, 20.07], [1.56, 16.12, 20.31], [4.32, 8.05, 20.3], [1.58, 8.09, 20.45], [4.32, 16.14, 20.38], [4.78, 12.39, 20.56], [4.25, 4.4, 20.66], [0.5, 2.25, 21.21], [3.28, 10.3, 21.28], [2.79, 1.24, 21.54], [5.44, 9.46, 21.54], [2.86, 12.1, 21.59], [0.13, 3.97, 21.71], [2.77, 6.92, 21.83], [0.09, 15.02, 21.84], [0.67, 5.68, 22.28], [3.36, 13.8, 22.19], [1.46, 11.92, 22.61], [2.19, 3.5, 22.62], [1.59, 0.07, 23.18], [4.33, 8.18, 23.08], [1.61, 8.11, 23.47], [4.3, 0.09, 23.14], [4.73, 3.48, 23.2], [4.4, 11.32, 23.28], [0.07, 13.94, 24.13], [3.32, 5.72, 24.12], [2.95, 14.92, 24.21], [0.03, 6.81, 24.48], [2.81, 4.02, 24.21], [5.43, 12.2, 24.51], [2.97, 9.45, 24.54], [5.31, 1.47, 24.94], [1.45, 11.49, 25.04], [3.75, 3.03, 25.5], [1.27, 3.99, 25.02], [4.13, 8.05, 25.81], [3.9, 0.1, 25.84], [4.34, 12.03, 25.89], [1.67, 1.61, 43.82], [2.74, 3.77, 43.14], [2.71, 15.84, 43.09], [1.48, 13.96, 43.65], [4.47, 15.79, 41.56], [0.39, 1.71, 41.59], [0.38, 13.86, 41.55], [4.5, 11.92, 41.38], [1.74, 13.77, 39.57], [3.1, 15.9, 39.43], [3.12, 3.74, 39.44], [1.72, 1.82, 39.4], [4.49, 3.66, 37.52], [0.38, 13.87, 37.43], [0.4, 1.74, 37.43], [4.49, 15.99, 37.34], [1.75, 1.65, 35.49], [3.12, 3.77, 35.4], [3.13, 15.91, 35.4], [1.76, 13.98, 35.31], [4.49, 15.82, 33.45], [0.38, 1.76, 33.37], [0.4, 13.9, 33.37], [4.49, 11.97, 33.28], [1.71, 13.78, 31.42], [3.05, 15.9, 31.37], [3.13, 3.81, 31.34], [1.74, 1.88, 31.25], [4.46, 3.75, 29.39], [0.39, 13.96, 29.21], [0.27, 1.77, 29.38], [4.42, 16.04, 29.29], [1.41, 1.61, 27.36], [2.88, 11.92, 27.47], [3.03, 16.05, 27.38], [1.73, 14.11, 27.1], [1.67, 9.7, 43.82], [2.74, 11.86, 43.14], [2.71, 7.75, 43.09], [1.48, 5.86, 43.65], [4.47, 7.7, 41.56], [0.39, 9.8, 41.59], [0.38, 5.77, 41.55], [4.5, 3.83, 41.38], [1.74, 5.68, 39.57], [3.1, 7.8, 39.43], [3.12, 11.84, 39.44], [1.72, 9.91, 39.4], [4.49, 11.75, 37.52], [0.38, 5.78, 37.43], [0.4, 9.83, 37.43], [4.49, 7.9, 37.34], [1.75, 9.74, 35.49], [3.12, 11.86, 35.4], [3.13, 7.82, 35.4], [1.76, 5.89, 35.31], [4.49, 7.73, 33.45], [0.38, 9.85, 33.37], [0.4, 5.8, 33.37], [4.49, 3.88, 33.28], [1.74, 5.71, 31.44], [3.12, 7.84, 31.32], [3.16, 11.89, 31.32], [1.77, 9.97, 31.24], [4.54, 11.81, 29.4], [0.47, 5.83, 29.23], [0.44, 9.86, 29.23], [4.59, 7.93, 29.29], [1.76, 9.66, 27.27], [2.77, 3.72, 27.49], [3.27, 7.87, 27.38], [1.81, 6.03, 27.11]], "relaxed_positions_A": [[1.39, 3.94, 6.58], [0.9, 16.09, 6.7], [3.59, 8.0, 6.67], [3.85, 11.9, 7.05], [0.73, 13.33, 7.0], [3.81, 5.18, 7.28], [2.24, 14.82, 7.56], [5.08, 6.89, 7.49], [2.51, 4.05, 7.86], [5.3, 12.09, 7.95], [2.87, 9.38, 8.16], [0.13, 1.26, 8.15], [0.44, 10.42, 8.13], [2.94, 2.34, 8.2], [1.53, 4.75, 9.18], [1.91, 12.65, 9.2], [1.55, 16.08, 9.27], [4.35, 7.99, 9.24], [1.62, 8.06, 9.36], [4.31, 16.15, 9.32], [4.7, 12.69, 9.53], [4.22, 4.33, 9.74], [0.61, 2.37, 10.24], [3.39, 10.49, 10.24], [2.8, 1.18, 10.58], [0.12, 9.24, 10.62], [2.81, 12.21, 10.65], [0.11, 4.09, 10.78], [2.71, 6.74, 10.82], [5.45, 14.88, 10.85], [0.56, 5.87, 11.2], [3.24, 13.93, 11.19], [1.5, 11.82, 11.77], [2.05, 3.77, 11.86], [1.56, 0.03, 12.02], [4.35, 8.11, 12.02], [1.61, 8.12, 12.13], [4.28, 0.02, 12.14], [4.77, 3.78, 12.33], [4.2, 11.85, 12.43], [0.51, 13.89, 13.09], [3.34, 5.83, 13.16], [2.75, 14.92, 13.35], [0.08, 6.83, 13.37], [2.84, 4.06, 13.41], [0.1, 12.13, 13.51], [2.81, 9.36, 13.56], [0.02, 1.27, 13.57], [0.6, 10.36, 13.76], [3.25, 2.29, 13.83], [1.47, 4.33, 14.49], [2.03, 12.4, 14.59], [1.55, 16.16, 14.78], [4.35, 8.06, 14.79], [1.61, 8.06, 14.87], [4.28, 16.16, 14.88], [4.77, 12.4, 15.07], [4.2, 4.33, 15.17], [0.51, 2.29, 15.83], [3.34, 10.36, 15.9], [2.75, 1.27, 16.08], [0.08, 9.36, 16.1], [2.84, 12.13, 16.15], [0.1, 4.06, 16.25], [2.81, 6.83, 16.29], [0.02, 14.92, 16.31], [0.6, 5.83, 16.5], [3.25, 13.89, 16.57], [1.47, 11.85, 17.23], [2.03, 3.78, 17.33], [1.55, 0.02, 17.52], [4.35, 8.12, 17.53], [1.61, 8.12, 17.61], [4.28, 0.02, 17.62], [4.77, 3.78, 17.81], [4.2, 11.85, 17.9], [0.51, 13.89, 18.56], [3.34, 5.83, 18.63], [2.75, 14.92, 18.82], [0.08, 6.83, 18.84], [2.84, 4.06, 18.89], [0.1, 12.13, 18.98], [2.81, 9.36, 19.03], [0.02, 1.27, 19.05], [0.6, 10.36, 19.24], [3.25, 2.29, 19.31], [1.47, 4.33, 19.97], [2.03, 12.4, 20.07], [1.56, 16.13, 20.28], [4.32, 8.04, 20.27], [1.58, 8.08, 20.43], [4.32, 16.13, 20.35], [4.78, 12.38, 20.53], [4.24, 4.4, 20.64], [0.45, 2.26, 21.2], [3.27, 10.29, 21.26], [2.81, 1.22, 21.57], [5.38, 9.42, 21.58], [2.84, 12.09, 21.61], [0.09, 3.98, 21.72], [2.73, 6.91, 21.86], [0.1, 15.02, 21.85], [0.66, 5.69, 22.22], [3.35, 13.78, 22.15], [1.42, 11.94, 22.59], [2.14, 3.49, 22.65], [1.6, 0.06, 23.14], [4.29, 8.15, 23.07], [1.55, 8.12, 23.5], [4.28, 0.07, 23.08], [4.66, 3.56, 23.2], [4.34, 11.37, 23.25], [0.02, 13.95, 24.11], [3.16, 5.73, 24.17], [2.99, 14.94, 24.22], [-0.02, 6.83, 24.51], [2.76, 4.01, 24.24], [5.39, 12.21, 24.47], [2.86, 9.47, 24.65], [5.35, 1.55, 25.08], [1.39, 11.44, 24.98], [3.75, 3.06, 25.54], [1.24, 3.88, 25.07], [4.14, 8.05, 25.84], [3.87, 0.12, 25.84], [4.31, 12.02, 25.86], [1.65, 1.63, 43.85], [2.72, 3.78, 43.18], [2.69, 15.86, 43.12], [1.46, 13.98, 43.69], [4.46, 15.81, 41.59], [0.38, 1.73, 41.63], [0.36, 13.88, 41.59], [4.48, 11.94, 41.41], [1.72, 13.79, 39.61], [3.08, 15.91, 39.46], [3.1, 3.76, 39.47], [1.7, 1.84, 39.44], [4.48, 3.68, 37.55], [0.37, 13.89, 37.47], [0.38, 1.75, 37.47], [4.48, 16.01, 37.38], [1.74, 1.67, 35.52], [3.11, 3.79, 35.44], [3.12, 15.93, 35.44], [1.74, 14.0, 35.35], [4.48, 15.84, 33.49], [0.37, 1.78, 33.4], [0.38, 13.91, 33.4], [4.48, 11.99, 33.32], [1.7, 13.8, 31.43], [3.05, 15.91, 31.41], [3.11, 3.82, 31.39], [1.73, 1.88, 31.28], [4.44, 3.76, 29.42], [0.39, 13.98, 29.24], [0.24, 1.77, 29.44], [4.39, 16.04, 29.3], [1.4, 1.62, 27.41], [2.89, 11.95, 27.5], [3.01, 16.02, 27.4], [1.68, 14.1, 27.08], [1.65, 9.72, 43.85], [2.72, 11.88, 43.18], [2.69, 7.77, 43.12], [1.46, 5.88, 43.69], [4.46, 7.71, 41.59], [0.38, 9.82, 41.63], [0.36, 5.79, 41.59], [4.48, 3.85, 41.41], [1.72, 5.7, 39.61], [3.08, 7.82, 39.46], [3.1, 11.85, 39.47], [1.7, 9.93, 39.44], [4.48, 11.77, 37.55], [0.37, 5.8, 37.47], [0.38, 9.85, 37.47], [4.48, 7.92, 37.38], [1.74, 9.76, 35.52], [3.11, 11.88, 35.44], [3.12, 7.83, 35.44], [1.74, 5.91, 35.35], [4.48, 7.75, 33.49], [0.37, 9.87, 33.4], [0.38, 5.82, 33.4], [4.48, 3.9, 33.32], [1.74, 5.73, 31.46], [3.11, 7.85, 31.37], [3.15, 11.9, 31.36], [1.76, 9.98, 31.25], [4.52, 11.81, 29.42], [0.48, 5.84, 29.27], [0.42, 9.86, 29.27], [4.58, 7.93, 29.33], [1.77, 9.65, 27.28], [2.77, 3.74, 27.52], [3.28, 7.84, 27.41], [1.79, 6.03, 27.12]], "largest_force_eV_per_A": 0.077}, "notes_on_the_results": {"warnings": ["Bi₂MoO₆'s bare levels, and so the dipole, are those of its partly filled plane, and may be far from a real surface's. So may the line-up, where the crystals hardly bond.", "The joined cell has rearranged, moving an atom of O in Bi₂MoO₆ by 2.5 Å, and another search could end elsewhere.", "Alone, the slab of Bi₂MoO₆ has rearranged, moving an atom of O by 2.8 Å. Its bare levels are that slab's, and the work is measured against it."]}, "run_times": ["structure search with the learned potential PET-MAD and D3 (198 atoms): 1,378 s on 16 vCPUs (AMD EPYC).", "r²SCAN+rVV10 potentials and edges of a bulk crystal in our DFT code, 2 runs (4 to 36 atoms): 5 to 11 s each on 16 vCPUs (AMD EPYC).", "HSE06 band edges of a bulk crystal in our DFT code (36 atoms): 47 s on 60 vCPUs (AMD EPYC).", "HSE06 band edges of a bulk crystal in our DFT code (4 atoms): 7 s on 16 vCPUs (AMD EPYC).", "r²SCAN+rVV10 relaxation of a slab in our DFT code, 7 runs (72 to 198 atoms): 95 to 1,248 s each on 16 vCPUs (AMD EPYC, Intel Xeon).", "r²SCAN+rVV10 single point of a slab in our DFT code, 7 runs (72 to 198 atoms): 28 to 377 s each on 16 vCPUs (AMD EPYC, Intel Xeon)."]}